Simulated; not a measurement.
{"formula": "BaGa2Si2O8", "space_group": "P2_1/c", "property": "orbital make-up of the electronic states", "method": {"name": "r²SCAN, with Löwdin's projections of the states", "program": "our DFT code", "known_error": "In our tests on 61 crystals, our DFT code and VASP agreed within 0.05 eV on a centre and 1 point on a share nine times in ten, but another choice of orbitals often changes a share by 10 to 60% of itself, and typically moves a centre by 0.1 eV, or by 0.3 for an early metal's d and 0.7 for a metal's p."}, "notes": ["Our DFT code projects the states on free atoms' orbitals, made orthogonal by Löwdin's method, and our own script averages over energy, so counts and shares are approximate.", "A shell's centre is the mean energy of the middle 80% of its filled states, over all its element's atoms, and its marks are the means around their 10% and 90% points. Its count includes its share of the bonds, so a formally empty shell has one too.", "What a shell has below the lowest energy that is counted, as in the 2s bands of N, O and F, is left out, so its count can be short.", "Energies are from the valence-band top, and states are counted down to −12 eV, or −17 for Ba 5p and Ga 4s. A shell may have gaps between its marks, so its centre is a mean and needn't be a level. Weight in a distant band can pull a mark far out, and the centre too.", "The shares of the highest filled and the lowest empty state are means over any states that are degenerate with them. Those within 0.3 eV can differ, since a flatter band nearby can outweigh that state.", "The empty d shell of Ba is projected on for the shares, and not for the counts.", "The d shell of Ba is wide enough to take in part of the neighbours' states, so its weight in the filled states can be too high.", "These states are calculated without spin–orbit coupling, which would split Ba 5p.", "The remaining notes are on the crystal's structure and ground state.", "The gap in r²SCAN is typically 20 to 30% too narrow, by our tests."], "caution": "Some of these results are doubtful; see the notes after them.", "structure": {"cell": {"a": 8.637, "b": 9.747, "c": 9.165, "beta": 90.41}, "sites": [["Ba", "4e", 0.248, 0.0875, 0.1054], ["Ga", "4e", 0.0756, 0.6894, 0.0619], ["Ga", "4e", 0.4302, 0.0784, 0.7225], ["Si", "4e", 0.0613, 0.0856, 0.7358], ["Si", "4e", 0.4432, 0.6988, 0.0691], ["O", "4e", 0.0003, 0.0673, 0.3039], ["O", "4e", 0.0509, 0.6346, 0.631], ["O", "4e", 0.0552, 0.1875, 0.5965], ["O", "4e", 0.2366, 0.0885, 0.8032], ["O", "4e", 0.2735, 0.6543, 0.0123], ["O", "4e", 0.4324, 0.1888, 0.5634], ["O", "4e", 0.4471, 0.6421, 0.6262], ["O", "4e", 0.4975, 0.0961, 0.3003]], "relaxed_in": "r²SCAN", "starting_structure": "a guess, made by putting other elements into another crystal's structure, and relaxing or resizing it with learned potentials"}, "values": {"filled_shells": {"Ba 5p": {"electrons_per_atom": 5.9, "centre_eV": -9.91, "lower_mark_eV": -10.0, "upper_mark_eV": -9.0}, "Ga 4s": {"electrons_per_atom": 0.5, "centre_eV": -5.96, "lower_mark_eV": -7.1, "upper_mark_eV": -3.4}, "Ga 4p": {"electrons_per_atom": 0.8, "centre_eV": -3.42, "lower_mark_eV": -5.4, "upper_mark_eV": -1.5}, "Si 3p": {"electrons_per_atom": 0.9, "centre_eV": -3.52, "lower_mark_eV": -5.3, "upper_mark_eV": -1.7}, "O 2p": {"electrons_per_atom": 5.1, "centre_eV": -2.07, "lower_mark_eV": -5.2, "upper_mark_eV": -0.3}}, "shares_within_0.3_eV_of_the_valence_band_top_percent": {"O 2p": 97, "Ba 5d": 1, "the rest": 2}, "shares_within_0.3_eV_of_the_conduction_band_bottom_percent": {"Ga 4s": 19, "O 2p": 6, "Ga 4p": 2, "Ba 5d": 1, "the rest": 71}, "shares_of_the_highest_filled_state_percent": {"O 2p": 97, "the rest": 2}, "shares_of_the_lowest_empty_state_percent": {"Ga 4s": 19, "O 2p": 4, "Ba 5d": 1, "Ga 4p": 1, "the rest": 75}}, "ground_state": {"method": "r²SCAN", "program": "our DFT code", "energy_above_hull_meV_per_atom": 0, "magnetic_order": "none"}, "notes_on_the_results": {"notes": ["The highest energy at which Ba 5p holds most of the states is −9.83 eV, and the next band begins 2.40 eV above that.", "The rest of the states lies in shells that aren't named, such as most elements' outer s, or in no orbital, as between the atoms. At the conduction-band bottom it is so large that the named shells are a poor description. Most metals' empty p shells aren't projected on, so their neighbours' counts and shares take in part of that weight."]}, "run_times": {"this_property": ["Our DFT code, r²SCAN single point with density of states, 2 runs (52 atoms, 3×3×3 k-mesh, 252-point k-mesh for the density of states): 5.2 to 5.7 min each on 16 vCPUs (Intel Xeon).", "Of these, the runs added for the analysis of the shells (methods run: r²SCAN) used 84 vCPU-minutes.", "Of these, the runs added for the analysis of the band edges (methods run: r²SCAN) used 91 vCPU-minutes.", "A calculation may also rest on runs that weren't added for it."]}}